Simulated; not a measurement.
{"subject": "Segregation of W to the Σ5 (210)[001] symmetric tilt boundary of Ir (fcc)", "series": ["Guests at the Σ5 (210)[001] symmetric tilt boundary of Ir (fcc), in which the guest changes", "W at the grain boundaries of Ir (fcc), in which the boundary changes", "W at the Σ5 (210)[001] symmetric tilt boundary of fcc metals, in which the host changes"], "method": "Plane-wave PAW r²SCAN, at a cutoff of 570 eV, with no spin–orbit coupling, zero-point energy or entropy. The periodic cell has 150 sites and one guest for every 0.83 nm² of the boundary, 8.6 Å from its images. Its size is fixed, and its second boundary, whose atoms are held, is 13.3 Å away. The learned potential PET-MAD proposed forms at the boundary from 24 starts. r²SCAN relaxed 8 of those forms, mostly the likeliest to be lowest. The perfect crystal, in a cell of 108 sites, was searched likewise. The starts had the guest both on sites and in holes, and an atom that it replaces goes to the perfect crystal. The boundary has more symmetry than the whole cell, so some of the forms that were relaxed may be near copies. Only the lowest of any that match is listed. A guest beside a vacancy wasn't tried, and a large one may lie lower there. Relaxations ran to 0.015 eV/Å, looser than the program's default, on 5 k-points with a Gaussian smearing of 0.25 eV. Each energy is a single point on 25 k-points, at a smearing of 0.15 eV, with a search for lower electronic states, extrapolated to no smearing. In those the program solves a few k-points and interpolates to the rest, which isn't its default, and the search's trials take a coarser mesh. The other cells' meshes are about as dense. The other methods are such single points on r²SCAN's lowest structures, scaled to their own volume of Ir: PBEsol (330 eV, lengths × 0.9959) and RPBE (330 eV, lengths × 1.011). Neighbours are an element's atoms up to 1.25 times as far as its nearest. A segregation energy is a form's energy less that of the guest's lowest form in the perfect crystal, so a negative one means that the boundary binds it. Whether the guest would dissolve or precipitate isn't tested.", "known_errors": "In our tests on 14 cases in metals, twice the area moved the lowest segregation energy by 0.04 eV on average (6% of the mean size, and at most 0.20 eV), and the change in the work of separation by 0.05 eV on average (5% of the mean size, and at most 0.39 eV). Harder searches on other potentials found a form over 0.05 eV lower, in the bulk or at the boundary, in none of 40 random cases, and on the faces in 1 of 40.", "lab_check": "This sort missed its lab check, of segregation energies in metals. Differences between guests' enthalpies in one metal were off by 0.43 eV, or 139% of their measured size. The median of three of our higher-energy boundaries stood for a polycrystal. Ours is the lowest site's energy at 0 K, while a measurement is made hot, and averages over many sites.", "clean_boundary": {"method": "r²SCAN", "crystal": "fcc", "sigma": 5, "disorientation_deg": 36.87, "energy_J_m2": 1.634, "excess_volume_A": 0.4, "work_of_separation_J_m2": 5.07, "roomiest_hole_radius_A": 2.25, "roomiest_hole_radius_in_the_bulk_A": 1.92, "repeat_in_coincidence_cells": 1, "found_by": "A search of 5,099 trials on interatomic potentials, ranked by the learned PET-MAD, varied the grains' slide, the boundary's number of atoms and its repeat, at the crystal's composition. r²SCAN relaxed the lowest candidates, and this is the lowest of those that ended soundly, or the simplest that ties with it."}, "in_the_perfect_crystal": [{"form": "in place of Ir", "r²SCAN": {"site_without_the_guest": {"neighbours": "12 Ir at a mean 2.72 Å", "Voronoi_volume_A3": 14.2}, "guest_to_neighbours_A": {"Ir": [2.7, 2.7, 2.7, 2.7, 2.7, 2.7, 2.7, 2.7, 2.7, 2.7, 2.7, 2.7]}, "guest_Voronoi_volume_A3": 14.0, "largest_move_of_the_host_A": 0.03, "guest_Bader_charge_e": 1.37}}], "at_the_boundary": [{"form": "in place of Ir, 2.8 Å from the plane", "r²SCAN": {"site_without_the_guest": {"neighbours": "12 Ir at a mean 2.73 Å", "Voronoi_volume_A3": 14.3}, "guest_to_neighbours_A": {"Ir": [2.59, 2.59, 2.69, 2.69, 2.71, 2.72, 2.75, 2.75, 2.75, 2.75, 2.78, 2.84]}, "guest_Voronoi_volume_A3": 14.2, "largest_move_of_the_host_A": 0.04, "guest_Bader_charge_e": 1.37, "segregation_energy_eV": -0.11}}, {"form": "in place of Ir, 1.2 Å from the plane", "r²SCAN": {"site_without_the_guest": {"neighbours": "10 Ir at a mean 2.68 Å", "Voronoi_volume_A3": 14.9}, "guest_to_neighbours_A": {"Ir": [2.4, 2.58, 2.58, 2.62, 2.65, 2.66, 2.66, 2.81, 2.88, 2.88]}, "guest_Voronoi_volume_A3": 14.7, "largest_move_of_the_host_A": 0.06, "guest_Bader_charge_e": 1.36, "segregation_energy_eV": 0.14}}, {"form": "in place of Ir, 3.6 Å from the plane (the tightest site)", "r²SCAN": {"site_without_the_guest": {"neighbours": "12 Ir at a mean 2.72 Å", "Voronoi_volume_A3": 14.2}, "guest_to_neighbours_A": {"Ir": [2.63, 2.68, 2.68, 2.68, 2.7, 2.7, 2.71, 2.72, 2.72, 2.73, 2.74, 2.74]}, "guest_Voronoi_volume_A3": 14.0, "largest_move_of_the_host_A": 0.06, "guest_Bader_charge_e": 1.36, "segregation_energy_eV": 0.15}}, {"form": "in place of Ir, 1.8 Å from the plane", "r²SCAN": {"site_without_the_guest": {"neighbours": "11 Ir at a mean 2.74 Å", "Voronoi_volume_A3": 15.5}, "guest_to_neighbours_A": {"Ir": [2.62, 2.67, 2.67, 2.72, 2.72, 2.73, 2.75, 2.75, 2.75, 2.78, 2.78]}, "guest_Voronoi_volume_A3": 15.3, "largest_move_of_the_host_A": 0.07, "guest_Bader_charge_e": 1.35, "segregation_energy_eV": 0.16}}, {"form": "in place of Ir, on the plane (the roomiest site)", "r²SCAN": {"site_without_the_guest": {"neighbours": "12 Ir at a mean 2.85 Å", "Voronoi_volume_A3": 16.9}, "guest_to_neighbours_A": {"Ir": [2.76, 2.76, 2.76, 2.76, 2.8, 2.81, 2.87, 2.88, 2.88, 2.88, 2.89, 2.89]}, "guest_Voronoi_volume_A3": 16.5, "largest_move_of_the_host_A": 0.06, "guest_Bader_charge_e": 1.28, "segregation_energy_eV": 0.36}}], "lowest_form": {"segregation_energy_eV": {"r²SCAN": -0.11, "PBEsol": -0.11, "RPBE": -0.1}, "agreement": "The methods agree on the sign. In r²SCAN, PBEsol and RPBE the boundary binds the guest. They span 0.01 eV, or 9% of the largest."}, "cohesion": {"method": "The cell is parted at the weakest cut that was found for the clean boundary (others may be as weak) by 13 Å of vacuum, with a dipole correction, and relaxed. The change in the work of separation is the guest's energy on the faces less that in its lowest form at the boundary (Rice and Wang's measure), so a positive one strengthens it and a negative one embrittles it. This is ideal brittle parting, with no plasticity, and it matters only as far as the guest gathers there. r²SCAN relaxed 2 of the potential's forms on the faces. Some places that would also draw an added Ir atom out of the perfect crystal aren't counted for an added guest.", "lab_check": "This sort passed its lab check, of the sign of a guest's effect on cohesion in metals. Most of those measurements are loose, and the size of the change is unchecked.", "doubts": ["Some of these results are doubtful; see the notes after them."], "with_the_guest_in_its_lowest_form_on_or_just_under_either_face": {"form": "in place of Ir, 2.3 Å beneath the outermost plane of a face", "r²SCAN": {"site_without_the_guest": {"neighbours": "12 Ir at a mean 2.71 Å", "Voronoi_volume_A3": 14.0}, "guest_to_neighbours_A": {"Ir": [2.53, 2.66, 2.66, 2.66, 2.72, 2.72, 2.73, 2.73, 2.73, 2.74, 2.74, 2.77]}, "guest_Voronoi_volume_A3": 13.9, "largest_move_of_the_host_A": 0.04, "guest_Bader_charge_e": 1.42, "change_in_work_function_eV": 0.0, "segregation_energy_eV": -0.23}, "change_in_work_of_separation_eV_per_guest": {"r²SCAN": -0.12, "PBEsol": -0.12, "RPBE": -0.12}, "at_this_coverage": {"r²SCAN": {"J_m2": -0.02, "percent_of_the_clean_work": -0.5}}, "agreement": "The methods agree on the sign. In r²SCAN, PBEsol and RPBE it lowers the work of separation of the boundary. They span 0.00 eV, or 0% of the largest."}, "with_the_guest_left_where_that_cut_finds_it": "the same form", "notes_on_the_results": {"doubts": ["So its faces are metastable, and the value of a guest that disturbs them is unsure by up to about 0.5 eV."]}}, "structure": {"about": "The lowest form at the boundary, relaxed in r²SCAN, in Å, from the guest outwards. The boundary is normal to z.", "cell": [[9.612, 4.299, 0.0], [0.0, 8.598, 0.0], [0.0, 0.0, 26.601]], "atoms": "W 0.00 0.00 0.00; Ir -1.94 0.84 -1.50; Ir 1.94 0.84 -1.50; Ir -1.92 -1.69 -0.81; Ir 1.92 -1.69 -0.81; Ir 0.00 -2.53 0.97; Ir 0.00 2.60 -0.82; Ir 1.91 -0.84 1.79; Ir -1.91 -0.85 1.79; Ir -1.90 1.74 0.97; Ir 1.90 1.74 0.97; Ir 0.00 0.86 2.65; Ir 0.00 -0.89 -2.69; Ir 0.00 -3.43 -1.50; Ir -3.84 0.00 0.09; Ir 3.84 0.00 0.09; Ir 0.00 3.43 1.79; Ir 0.00 -1.71 3.57; Ir 1.92 0.86 -3.91; Ir -1.92 0.86 -3.91; Ir -1.92 -4.29 0.08; Ir 3.85 2.59 -0.81; Ir -3.84 -2.55 0.98; Ir 3.85 -2.55 0.98; Ir 1.92 4.31 0.08; Ir -1.92 -3.43 2.66; Ir 1.92 -3.43 2.66; Ir -1.93 3.40 -2.69; Ir 1.93 3.40 -2.69; Ir -1.92 0.00 4.35; Ir 1.92 0.00 4.35; Ir -3.84 0.88 2.66; Ir 3.84 0.88 2.66; Ir -3.84 -0.91 -2.68; Ir 3.84 -0.90 -2.68; Ir 1.92 2.58 3.56; Ir -1.92 2.59 3.56; Ir 0.00 -3.44 -3.90; Ir 1.92 -1.68 -4.56; Ir -1.92 -1.68 -4.56; Ir 0.00 2.61 -4.57; Ir -3.87 -3.49 -1.49; Ir 0.00 0.03 -5.48; Ir 3.86 3.46 1.80; Ir 3.86 -1.72 3.58; Ir -3.86 -1.72 3.58; Ir 0.00 1.72 5.27; Ir 0.00 4.30 4.34; Ir 1.92 -2.58 5.25; Ir -1.92 -2.58 5.25; Ir 0.00 -0.86 6.12; Ir -3.84 -3.43 -3.90; Ir 3.84 2.61 -4.56; Ir 3.88 5.10 -1.49; Ir -3.86 -5.13 1.80; Ir 3.85 0.03 -5.47; Ir -3.85 0.03 -5.47; Ir 3.84 1.71 5.25; Ir -3.84 1.71 5.25; Ir 0.00 -2.52 -6.37; Ir 1.92 1.78 -6.38; Ir -1.92 1.78 -6.38; Ir -3.85 -6.01 -0.81; Ir -1.92 -4.26 -5.47; Ir -3.84 -4.30 4.35; Ir 3.85 4.30 4.35; Ir 1.92 4.33 -5.47; Ir -1.93 0.84 6.93; Ir 1.93 0.84 6.93; Ir 1.92 3.44 6.12; Ir -3.84 -0.86 6.13; Ir 3.85 -0.86 6.13; Ir -1.92 -0.82 -7.18; Ir 1.92 -0.82 -7.18; Ir 3.84 5.17 -3.90; Ir 0.00 -3.46 6.93; Ir 3.85 -2.52 -6.37; Ir -3.85 -2.52 -6.37; Ir 0.00 3.48 -7.18; Ir 0.00 0.90 -8.05; Ir -1.92 -5.16 6.12; Ir 1.92 -1.72 7.83; Ir -1.92 -1.71 7.83; Ir 0.00 2.58 7.83; Ir -3.84 -5.98 -4.56; Ir -3.84 -3.46 6.93; Ir 0.00 0.01 8.74; Ir 3.84 3.48 -7.18; Ir -1.92 -3.40 -8.05; Ir 1.92 -3.40 -8.05; Ir 3.85 0.90 -8.05; Ir -3.85 0.90 -8.05; Ir 3.84 2.58 7.83; Ir 0.00 -1.68 -8.96; Ir 3.85 5.14 6.93; Ir -1.92 2.62 -8.96; Ir 1.92 2.62 -8.96; Ir 3.84 0.01 8.74; Ir -3.85 0.01 8.74; Ir -3.85 -5.12 -7.18; Ir 0.00 -2.54 9.40; Ir 1.92 1.76 9.40; Ir -1.92 1.76 9.40; Ir 3.84 -1.68 -8.96; Ir -3.85 -1.68 -8.96; Ir 1.92 0.03 -9.73; Ir -1.92 0.03 -9.73; Ir -1.92 -4.29 8.74; Ir 1.92 4.30 8.74; Ir 3.84 -2.54 9.40; Ir -3.85 -2.54 9.40; Ir -3.84 -6.01 7.83; Ir 0.00 -4.27 -9.73; Ir 0.00 1.74 -10.64; Ir 1.92 -0.78 10.61; Ir -1.92 -0.78 10.61; Ir 1.92 -2.56 -10.64; Ir -1.92 -2.56 -10.64; Ir 0.00 3.52 10.61; Ir -3.84 -4.27 -9.73; Ir 3.84 4.33 -9.73; Ir 3.84 1.74 -10.64; Ir -3.85 1.74 -10.64; Ir 0.00 -0.83 -11.51; Ir 3.84 3.52 10.61; Ir 0.00 -2.51 11.81; Ir 1.92 1.79 11.81; Ir -1.92 1.79 11.81; Ir 3.84 -0.83 -11.51; Ir -3.85 -0.83 -11.51; Ir 1.92 3.47 -11.51; Ir -3.85 -5.08 10.61; Ir 0.00 0.03 12.48; Ir 1.92 0.87 -12.32; Ir -1.92 0.87 -12.32; Ir 3.84 -2.51 11.81; Ir -3.85 -2.51 11.81; Ir -1.92 -5.13 -11.51; Ir 0.00 -3.43 -12.32; Ir 3.84 0.03 12.48; Ir -3.85 0.03 12.48; Ir -1.92 -4.27 12.48; Ir 1.92 4.33 12.48; Ir -3.85 -3.43 -12.32; Ir 1.92 -1.69 -13.22; Ir -1.92 -1.69 -13.22; Ir 0.00 2.61 -13.22; Ir 3.85 5.17 -12.32; Ir 3.84 2.61 -13.22; Ir -3.85 -5.99 -13.22"}, "run_times": ["relaxations with the learned potential PET-MAD, which propose the guest's sites, 3 runs (108 to 150 atoms): 88 to 211 s each on 16 vCPUs (AMD EPYC, Intel Xeon).", "r²SCAN relaxation, 4 runs (108 to 109 atoms): 135 to 548 s each on 8 vCPUs (AMD EPYC).", "r²SCAN single point, with a search for lower electronic states, in the DFT code, 9 runs (108 to 150 atoms): 302 to 2,379 s each on 16 vCPUs (AMD EPYC).", "r²SCAN single point, with a search for lower electronic states, in the DFT code, 2 runs (108 to 150 atoms): 51 to 130 s each on one H100.", "PBEsol stresses of the perfect crystal, for its lattice, in the DFT code (1 atoms): 5 s on 16 vCPUs (AMD EPYC).", "PBEsol single point, with a search for lower electronic states, in the DFT code, 2 runs (108 atoms): 139 to 269 s each on 8 vCPUs (AMD EPYC).", "RPBE stresses of the perfect crystal, for its lattice, in the DFT code (1 atoms): 5 s on 16 vCPUs (AMD EPYC).", "RPBE single point, with a search for lower electronic states, in the DFT code, 2 runs (108 atoms): 145 to 273 s each on 8 vCPUs (AMD EPYC).", "r²SCAN relaxation, 9 runs (150 atoms): 14 to 25 s each on one H200.", "r²SCAN relaxation, 4 runs (150 atoms): 16 to 25 s each on one H100.", "PBEsol single point, with a search for lower electronic states, in the DFT code, 2 runs (150 atoms): 23 to 36 s each on one H200.", "PBEsol single point, with a search for lower electronic states, in the DFT code, 2 runs (150 atoms): 548 to 561 s each on 16 vCPUs (AMD EPYC).", "RPBE single point, with a search for lower electronic states, in the DFT code, 2 runs (150 atoms): 25 to 38 s each on one H200.", "RPBE single point, with a search for lower electronic states, in the DFT code, 2 runs (150 atoms): 440 to 690 s each on 16 vCPUs (AMD EPYC).", "r²SCAN relaxation (150 atoms): 446 s on 16 vCPUs (Intel Xeon).", "r²SCAN single point, with a search for lower electronic states, in the DFT code (150 atoms): 120 s on one H200."]}